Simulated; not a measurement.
{"property": "ideal strength in uniaxial strain", "host": "Co", "host_structure": "hcp", "load": "uniaxial strain normal to (0 0 0 1)", "series": ["Ideal strengths of hcp Co", "The ideal strength of hcp crystals in uniaxial strain normal to (0 0 0 1)"], "definition": "The crystal is stretched along z, the normal to (0 0 0 1), with that plane's lattice held, as in a film on a rigid substrate. Its atoms relax, and its planes may slide. The x axis is along [2 -1 -1 0]. The ideal strength is the first peak of the true stress against the engineering strain, along a path that keeps the cell's periodicity and the symmetry that the load leaves. It is an upper bound for a crystal with no defects, and real ones usually fail far below it.", "method": "PBEsol, r²SCAN and RPBE each relaxed the crystal and followed its own path, in VASP 6.6.1 (a patched build), in a cell of 2 atoms with 17,496 k-points and Methfessel–Paxton smearing of 0.16 eV. All values are from plane waves to 600 eV and the PAW dataset Co_sv_GW. Stresses were corrected for the basis's Pulay stress. An optimiser of ours relaxed whatever the load's symmetry leaves free, until what was left should change the stress by about 1% or 0.02 GPa, though a point, even the peak, can be some 6% high where the crystal is about to give way. A fall of under 2% or 0.12 GPa isn't counted as a peak. The peak is the highest calculated point, so its strain can be off by half a step, and its stress can be about 2% low. The runs had collinear spin, from a ferromagnetic start. PBEsol's path was tested near its highest stress, and further back if it was unstable there. The test took the phonons by finite displacements (Phonopy), at the 18 wavevectors of a supercell of 36 atoms with 288 k-points, and long waves in every direction from the elastic constants under that stress. It misses instabilities at other wavevectors, and any that has healed by that strain. Wavevectors are in the conventional cell's reciprocal vectors. A long wave's stiffness isn't given where a phonon at Γ is imaginary. There is no spin–orbit coupling, zero-point motion or temperature.", "known_errors": "Values of this sort haven't been checked against measurements. In a sample of cases, a finer k-mesh with less smearing moved most peaks by under 1%, but several metals' by up to 7%. Where a curve pauses, the mesh can also decide whether that pause counts as the first peak, and so change the value severalfold. Single points in a second code, our DFT code, on the same structures gave most peak stresses within 2%, and all over 1 GPa within 6%. A metal's first slope is less certain than its peak. r²SCAN overstates ferromagnetic metals' moments, so PBEsol is the main method here.", "doubts": ["r²SCAN wrongly puts hcp Co 33 meV an atom above fcc, and in it the basal planes gain about 4 meV an atom by pairing up, even with no load. Where the load's symmetry allows, its path falls into that form, so an early peak of its own is probably the functional's fault."], "peak_stress_GPa": {"PBEsol": 41.6, "r2SCAN": 37.1, "RPBE": 32.6}, "agreement": "The methods span 9 GPa, or 24% of their mean size.", "strain_at_the_peak_percent": {"PBEsol": 24.0, "r2SCAN": 30.0, "RPBE": 24.0}, "how_the_path_ends": {"PBEsol, r2SCAN and RPBE": "The stress passes through a smooth peak."}, "earlier_instability": "In PBEsol the path becomes unstable at about 10.7% strain and 32.0 GPa, which is 77% of its highest stress, by a soft phonon at q = (0.667, -0.333, 0.5). Beyond that the crystal would leave this path. It may fail there, or turn into a less symmetric form that carries more, which wasn't followed.", "peak_stress_over_modulus_under_this_load_PBEsol": 0.088, "unstrained_crystal": {"space_group": "P6_3/mmc (194)", "conventional_cell_to_which_the_indices_refer": {"PBEsol": {"a_ang": 2.457, "c_ang": 3.969, "gamma": 120.0}, "r2SCAN": {"a_ang": 2.469, "c_ang": 4.014, "gamma": 120.0}, "RPBE": {"a_ang": 2.516, "c_ang": 4.071, "gamma": 120.0}}, "modulus_under_this_load_from_the_elastic_constants_PBEsol_GPa": 471, "the_same_from_a_parabola_through_the_path's_first_three_points_PBEsol_GPa": 472, "structure_PBEsol": {"cell_ang": [[2.457, 0.0, 0.0], [-1.229, 2.128, 0.0], [0.0, 0.0, 3.969]], "atoms_ang": ["Co 0.000 1.419 0.992", "Co 1.229 0.709 2.977"]}}, "path_PBEsol": {"columns": ["strain_percent", "stress_GPa", "energy_meV_per_atom", "volume_change_percent", "the_Co–Co_bond_that_stretches_most_ang", "moment_muB_per_cell"], "rows": ["0.0 | -0.09 | 0.0 | 0.0 | 2.439 | 3.14", "1.2 | 5.3 | 2.2 | 1.2 | 2.459 | 3.17", "3.0 | 12.4 | 12.7 | 3.0 | 2.488 | 3.2", "6.0 | 21.8 | 46.6 | 6.0 | 2.537 | 3.27", "9.0 | 29.0 | 96.4 | 9.0 | 2.587 | 3.32", "12.0 | 34.3 | 158.2 | 12.0 | 2.637 | 3.38", "15.0 | 37.8 | 228.7 | 15.0 | 2.687 | 3.43", "18.0 | 40.1 | 304.8 | 18.0 | 2.738 | 3.47", "21.0 | 41.3 | 384.3 | 21.0 | 2.789 | 3.51", "24.0 | 41.6 | 465.2 | 24.0 | 2.84 | 3.55", "27.0 | 41.2 | 546.1 | 27.0 | 2.892 | 3.58", "30.0 | 40.5 | 625.9 | 30.0 | 2.944 | 3.61"]}, "tests_of_stability_PBEsol": {"columns": ["strain_percent", "lowest_phonon", "stiffness_of_the_softest_long_wave_GPa"], "rows": ["6.0 | 2.97 THz at q = (0, 0, 0.5) | 70.4", "9.0 | 1.77 THz at q = (0.667, -0.333, 0.5) | 54.0", "12.0 | 1.53i THz at q = (0.667, -0.333, 0.5) | 39.5", "18.0 | 3.19i THz at q = (0.667, -0.333, 0.5) | –"]}, "path_r2SCAN_strain_percent_and_stress_GPa": "0.0 -0.02; 1.2 4.46; 3.0 10.6; 6.0 18.7; 9.0 24.6; 12.0 28.5; 15.0 31.1; 18.0 32.6; 21.0 34.3; 24.0 35.7; 27.0 36.7; 30.0 37.1; 33.0 36.9; 36.0 36.3", "path_RPBE_strain_percent_and_stress_GPa": "0.0 0.03; 1.2 4.23; 3.0 9.79; 6.0 17.2; 9.0 22.9; 12.0 27.0; 15.0 29.8; 18.0 31.5; 21.0 32.4; 24.0 32.6; 27.0 32.4; 30.0 31.9", "at_the_highest_stress_PBEsol": {"space_group": "P6_3/mmc (194)", "stresses_xx_yy_zz_yz_xz_xy_GPa_tension_positive": [14.3, 14.3, 41.6, 0.0, 0.0, 0.0], "bonds_in_the_cell_with_their_lengths_unstrained_and_here_ang": ["6 Co–Co: 2.44 to 2.84", "6 Co–Co: 2.46 to 2.46"], "structure": {"cell_ang": [[2.457, 0.0, 0.0], [-1.229, 2.128, 0.0], [0.0, 0.0, 4.921]], "atoms_ang": ["Co 0.000 1.419 1.230", "Co 1.229 0.709 3.691"]}}, "run_times": ["PBEsol relaxation of the crystal, in VASP (2 atoms): 621 s on 16 vCPUs (AMD EPYC).", "PBEsol relaxations along the path, in VASP (2 atoms): 928 s on 16 vCPUs (Intel Xeon).", "PBEsol phonons and stiffness of the unstrained crystal, in VASP (36 atoms): 15,939 s on 32 vCPUs (Intel Xeon).", "PBEsol phonons and stiffness of the strained crystal, in VASP, 4 runs (36 atoms): 21,804 to 26,024 s each on 32 vCPUs (AMD EPYC).", "r²SCAN relaxation of the crystal, in VASP (2 atoms): 538 s on 16 vCPUs (AMD EPYC).", "r²SCAN relaxations along the path, in VASP, 3 runs (2 atoms): 861 to 1,403 s each on 16 vCPUs (AMD EPYC, Intel Xeon).", "RPBE relaxation of the crystal, in VASP (2 atoms): 219 s on 16 vCPUs (AMD EPYC).", "RPBE relaxations along the path, in VASP (2 atoms): 1,074 s on 16 vCPUs (AMD EPYC)."]}